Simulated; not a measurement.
{"formula": "Ti6NiGe2", "space_group": "P-62m", "property": "orbital make-up of the electronic states", "method": {"name": "r²SCAN, with Löwdin's projections of the states", "program": "our DFT code", "known_error": "In our tests on 61 crystals, our DFT code and VASP agreed within 0.05 eV on a centre and 1 point on a share nine times in ten, but another choice of orbitals often changes a share by 10 to 60% of itself, and typically moves a centre by 0.1 eV, or by 0.3 for an early metal's d and 0.7 for a metal's p."}, "notes": ["Our DFT code projects the states on free atoms' orbitals, made orthogonal by Löwdin's method, and our own script averages over energy, so counts and shares are approximate.", "A shell's centre is the mean energy of the middle 80% of its filled states, over all its element's atoms, and its marks are the means around their 10% and 90% points. Its count includes its share of the bonds, so a formally empty shell has one too.", "Energies are from the Fermi level, and states are counted down to −12 eV, or −17 for Ti 3d, Ge 4s and Ge 4p. A shell may have gaps between its marks, so its centre is a mean and needn't be a level. Weight in a distant band can pull a mark far out, and the centre too.", "Densities of states are of both spins, and are converged to about 5%, except beside narrow peaks and in dips. Those at the Fermi level are averaged over about 0.1 eV, so beside a steep edge they take in its tail.", "The rest of the states lies in shells that aren't named, such as most elements' outer s, or in no orbital, as between the atoms. Most metals' empty p shells aren't projected on, so their neighbours' counts and shares take in part of that weight.", "The remaining notes are on the crystal's structure and ground state.", "r²SCAN can give a metal moments that are too large, or that the real one lacks, and can choose the wrong order."], "structure": {"cell": {"a": 7.081, "c": 3.27}, "sites": [["Ti", "3f", 0.4045, 0, 0], ["Ti", "3g", 0.7469, 0, 0.5], ["Ni", "1a", 0, 0, 0], ["Ge", "2d", "1/3", "2/3", 0.5]], "relaxed_in": "r²SCAN", "starting_structure": "a guess, made by putting other elements into a known structure and scaling its cell"}, "values": {"filled_shells": {"Ti 3d": {"electrons_per_atom": 2.9, "centre_eV": -1.44, "lower_mark_eV": -3.8, "upper_mark_eV": -0.3}, "Ni 3d": {"electrons_per_atom": 8.7, "centre_eV": -2.88, "lower_mark_eV": -3.5, "upper_mark_eV": -1.8}, "Ge 4s": {"electrons_per_atom": 1.4, "centre_eV": -9.03, "lower_mark_eV": -10.1, "upper_mark_eV": -5.9}, "Ge 4p": {"electrons_per_atom": 3.3, "centre_eV": -3.0, "lower_mark_eV": -4.8, "upper_mark_eV": -1.1}}, "states_at_the_fermi_level_per_eV_per_atom": 0.59, "mean_states_per_eV_per_atom_in_ranges_from_the_fermi_level": {"−1.5 to 0 eV": 1.06, "−0.3 to 0 eV": 0.74, "0 to 0.3 eV": 0.61, "0 to 1.5 eV": 0.94}, "shares_at_the_fermi_level_percent": {"Ti 3d": 80, "Ni 3d": 6, "Ge 4p": 5, "the rest": 9}, "states_at_the_fermi_level_per_eV_per_atom_of_its_element": {"Ti 3d": 0.71, "Ni 3d": 0.31, "Ge 4s": 0.008, "Ge 4p": 0.12}}, "ground_state": {"method": "r²SCAN", "program": "our DFT code", "energy_above_hull_meV_per_atom": 0, "magnetic_order": "antiferromagnetic"}, "notes_on_the_results": {"notes": ["Within 1.5 eV of the Fermi level the density of states, per eV and atom and averaged over about 0.1 eV, is highest (1.60) at −0.60 eV. It stays above half of that from −1.23 to −0.18 eV. Within 1.5 eV of the Fermi level it is lowest (0.55) at +0.05 eV."]}, "run_times": {"this_property": ["Our DFT code, r²SCAN single point with density of states (18 atoms, 6×6×6 k-mesh, 12×12×12 k-mesh for the density of states, spin-polarised): 3.5 min on 16 vCPUs (AMD EPYC)."]}}